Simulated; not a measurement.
{"reaction": "WCl6 + PH3 → W(PH2)Cl5 + HCl", "what": "Protolysis in the gas: the PH2 of PH3 takes the place of Cl on W, and that leaves with its H.", "about": "One reaction of two uncharged molecules in the gas. The first is a precursor for atomic layer or chemical vapour deposition, a fragment of one or the product of its earlier exchanges, and the other a co-reactant, etchant, by-product or radical that it may meet. Such reactions run where doses overlap, and are only analogues of those on a surface. The reaction was listed by rule, so the same pair may react faster in another way, and its molecules may never have been made. Each is taken as a monomer, though some, such as BH3 and many of Al's, dimerise. Formulas show which atoms are joined, and no multiple bonds.", "method": {"program": "PySCF 2.15.1, in Gaussian basis sets with density fitting. Elements beyond Kr have scalar-relativistic core potentials, and lighter ones no relativity.", "search": "The learned potential OrbMol-v2 searched each molecule's shapes, conformers and spins. It sought the path from random guesses with the bonds half made, and by drawing the free molecules together, and followed each saddle down on both sides. Isomers of one complex are taken to interconvert freely.", "structures": "The lowest few forms of each molecule and the lowest path's saddles were relaxed in ωB97X-D3(BJ), in def2-TZVP with def2-SVP on C and H. So were that path's intermediates, and the reactants' complex and the deepest one where the potential binds them by over 34 kJ/mol, in one whole spin. That functional also gave the harmonic vibrations (by finite differences), the dipoles, the Mayer bond orders and the Hirshfeld charges, whose free atoms are spherical, spin-restricted Hartree–Fock ones.", "energies": "Single points on those structures in def2-TZVPD, with no counterpoise correction. ωB97M-V is the main method, and each molecule has the spin that is lowest in it. Open shells are unrestricted, and so is a singlet saddle, pair's complex or molecule with a partly filled d shell, where ωB97X-D3(BJ) finds that lower. Those states were tested for stability only in that functional, from which the others start. The d⁰ molecules of Cr, Ru and Os were tested too, unless a doubt says otherwise, but are taken as open shells only where all four functionals prefer that by 8 kJ/mol or more, since exact exchange favours it. Other singlet molecules are restricted and untested. r²SCAN has no exact exchange, and usually puts barriers too low. Spin–orbit coupling is left out, but for the levels of free O, OH and halogen atoms, which are from separate first-order PBE0 runs in our DFT code.", "CCSD(T)": "On restricted Hartree–Fock orbitals with a frozen core, in def2-TZVPP, plus MP2's change on going to def2-QZVPP. It isn't extrapolated to a complete basis. Transition metals' outer s and p shells, and the d shells of Ga to Br and In to I, are correlated in these valence bases with no counterpoise correction, which overbinds their saddles and complexes (by up to 26 kJ/mol, or 39%, in a few tests in MP2).", "thermal_terms": "Ideal gases at 1 bar, of rigid rotors with unscaled harmonic vibrations, each in one conformer. The entropy of modes under about 100 cm⁻¹ is damped by Grimme's formula. All the methods share these terms.", "rates": "Transition-state theory from the free reactants over each saddle, with Eckart's tunnelling. That is in series with their meeting, as hard spheres 5 Å across, and with the products' parting, by detailed balance with such a meeting (or for a single product, with its falling apart at kT/h). They're forward rates, in the limit of high pressure, with any complex in a steady state. An error of 10 kJ/mol changes one eightfold at 300 °C. The shared entropies' error can be tenfold too, and isn't in the spread."}, "known_errors": ["Against measurements on small molecules, ωB97M-V missed three of our five marks. Its reaction enthalpies are off by 7 kJ/mol on average (8%) in 27 cases with no transition metal, which passed, and by 20 (24%) in 14 with one, which missed. Its 16 rates of abstraction are off threefold on average, which passed. Its 12 other rates are off twentyfold, and their changes between like cases by 106%, which missed. The worst are its only two of transition metals: Ti(NMe2)4 with NH3 is ten million times too slow, for no known reason, and Fe(CO)4 with H2, which changes spin, 20,000 times too fast. Its 20 activation energies are off by 7 kJ/mol (42%), which missed. In that order CCSD(T), which lacks that Ti case, is off by 6%, 16%, elevenfold, eightfold and 21%. Four more cases have no calculated rate. Nearly all the rates are of silanes and germanes, and none is of Mo, W, Ru, Rh or Ir, nor of an exchange between centres, a silylation, an addition to an oxo or a transfer of O.", "In 47 random cases with a rate, most of them small, a separate search from other random starts gave one over ten times higher in 1 (2%), by 300,000 times, and over ten times lower in 2.", "DFT refines only the potential's lowest saddle for a stage, unless that fails. "], "molecules": {"WCl6": {"spin": "singlet", "reacting_bonds": ["W–Cl 2.27 Å, order 1.17"], "charges_e": ["W +0.57"], "dipole_D": 0.01, "symmetry_number": 24}, "PH3": {"spin": "singlet", "reacting_bonds": ["H–P 1.42 Å, order 0.98"], "dipole_D": 0.72, "symmetry_number": 3}, "W(PH2)Cl5": {"spin": "singlet", "reacting_bonds": ["W–P 2.40 Å, order 1.28"], "charges_e": ["W +0.47"], "dipole_D": 2.47, "symmetry_number": 1}, "HCl": {"spin": "singlet", "reacting_bonds": ["H–Cl 1.28 Å, order 0.99"], "dipole_D": 1.26, "symmetry_number": 1}}, "reaction_enthalpy_at_298_K_kJ_mol": {"ωB97M-V": 50.7, "PW6B95-D3(BJ)": 52.9, "PBE0-D3(BJ)": 50.0, "r²SCAN-D4": 67.7, "CCSD(T)": 38.3, "range": "29.4 kJ/mol, 57% of their mean size", "signs": "agree"}, "of_which_zero_point_kJ_mol": 0.3, "reaction_entropy_at_298_K_J_mol_K": 15.0, "ωB97M-V_reaction_free_energy_at_1_bar_kJ_mol": {"100 °C": 45.0, "200 °C": 43.2, "300 °C": 41.1, "400 °C": 39.0}, "paths": [{"whole_spin": "singlet", "tries": 192, "path": "The lowest found. A lower one may exist.", "stages": [{"saddle_between": "the reactants' complex and the products' complex, by descents in DFT", "imaginary_mode_cm-1": "494i", "enthalpy_over_the_free_reactants_at_298_K_kJ_mol": {"ωB97M-V": 114.4, "PW6B95-D3(BJ)": 118.3, "PBE0-D3(BJ)": 110.7, "r²SCAN-D4": 131.1, "CCSD(T)": 118.0, "range": "20.4 kJ/mol, 17% of their mean size", "signs": "agree"}, "of_which_zero_point_kJ_mol": 2.7, "entropy_at_298_K_J_mol_K": -141.9, "parting": ["W–Cl 2.72 Å, order 0.50", "H–P 1.84 Å, order 0.30"], "forming": ["W–P 2.57 Å, order 0.86", "H–Cl 1.42 Å, order 0.65"], "charge_on_the_first_reactants_atoms_e": -0.12, "structure_Å": "W 0.00 0.00 0.00; Cl -0.54 -1.65 -1.51; Cl 2.07 -1.02 -0.42; Cl -1.82 1.00 -1.02; Cl 1.15 1.91 -0.54; Cl -1.06 1.78 1.76; Cl -0.98 -1.33 1.56; P 1.44 0.29 2.11; H 1.79 -1.02 2.48; H 2.69 0.75 1.67; H 0.04 1.39 2.56"}]}], "rates": {"°C": [100, 200, 300, 400], "log10_rate_constant_cm3_per_molecule_and_s": {"ωB97M-V": [-29.7, -26.2, -23.8, -22.1], "PW6B95-D3(BJ)": [-30.3, -26.6, -24.1, -22.4], "PBE0-D3(BJ)": [-29.2, -25.8, -23.4, -21.8], "r²SCAN-D4": [-32.1, -28.0, -25.3, -23.4], "CCSD(T)": [-30.2, -26.6, -24.1, -22.3], "range": [2.9, 2.2, 1.9, 1.6]}, "ωB97M-V_log10_chance_per_collision": [-20.3, -16.8, -14.5, -12.8], "ωB97M-V_limited_at_300_°C_by": "a saddle", "ωB97M-V_tunnelling_factor_at_the_highest_saddle": [1.2, 1.1, 1.1, 1.1]}, "run_times": ["search over shapes, conformers and spins, with the learned potential OrbMol-v2, 4 runs (2 to 9 atoms): 10 to 36 s each on 4 vCPUs (AMD EPYC, Intel Xeon).", "ωB97X-D3(BJ) relaxations and vibrations, and single points in four functionals, in PySCF, 2 runs (7 to 9 atoms): 543 to 1,708 s each on 8 vCPUs (AMD EPYC).", "ωB97X-D3(BJ) relaxations and vibrations, and single points in four functionals, in PySCF, 2 runs (2 to 4 atoms): 8 to 21 s each on 4 vCPUs (AMD EPYC).", "search for a reaction's path, with the learned potential OrbMol-v2, 2 runs (11 atoms): 256 to 360 s each on 16 vCPUs (AMD EPYC).", "ωB97X-D3(BJ) saddle search and vibrations, and single points in four functionals, in PySCF (11 atoms): 2,203 s on 16 vCPUs (AMD EPYC).", "CCSD(T) in a triple-zeta basis, and MP2 in that and a quadruple-zeta one, in PySCF (11 atoms): 3,527 s on 32 vCPUs (AMD EPYC).", "CCSD(T) in a triple-zeta basis, and MP2 in that and a quadruple-zeta one, in PySCF, 2 runs (7 to 9 atoms): 1,409 to 1,974 s each on 16 vCPUs (AMD EPYC, Intel Xeon).", "CCSD(T) in a triple-zeta basis, and MP2 in that and a quadruple-zeta one, in PySCF, 2 runs (2 to 4 atoms): 4 to 7 s each on 4 vCPUs (AMD EPYC)."]}